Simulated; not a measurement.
{"material": "Fm-3m PbS(110) on Pmc2₁ AlInN₂(100) [wurtzite (11-20)]", "family": "junctions of semiconductors and insulators", "design": {"substrate": "AlInN2", "film": "PbS", "fit": 1}, "method": "One abrupt interface between two stoichiometric slabs in vacuum, at 0 K, with the film strained to the substrate. Indices are on the axes of each space group's standard setting. Each crystal was relaxed beforehand in r²SCAN+rVV10 in VASP. The learned potential PET-MAD ranked its faces and endings, and with D3 chose the arrangement, and but for magnetic metals and some other magnets set the film's thinning and inner displacements and each slab's far face, which DFT holds as they are. r²SCAN+rVV10 in our DFT code (PAW, 480 eV, dipole correction) relaxed up to 6 Å on each side of the interface, and the same atoms of each slab alone, for up to three pairs of endings. The values are those of the pair with the highest work of separation less the cost of its two cuts, which is the potential's less what the bare slabs gain in DFT. Band edges are those of the unstrained bulk crystals in HSE06, plus any spin–orbit shift, lined up by the atoms' potentials in each slab's middle, and followed to the interface along any field there. The spin–orbit shifts of PbS are HSE06's own, on that build. They're how far the whole zone's edges move, against the mean potential, when the coupling is turned on. The spin–orbit shifts of AlInN₂ are from r²SCAN in VASP.", "check_against_measurements": {"summary": "The valence offsets were compared with published measurements on 103 pairs, whatever face was measured, and the conduction offsets on 40, many of them derived from measured gaps. They were 0.91 and 0.93 eV off (root mean square). Half of the valence offsets were within 0.38 eV, but 19 missed by over 1 eV, and the worst by 3.9 eV. Sorted afterwards, those with a face that is said to be made neutral by a partly filled plane, or with a warning of a field, did no better than predicting no change, and those with a gap of over 6 eV were about 1.2 eV off. The work and the dipole are unchecked. About a fifth of the library was added after this comparison: most of its magnets, ordered alloys and semimetals, every crystal of over 24 atoms, and those with Pr, Nd or a noble gas.", "properties": {"valence offset": {"bar": "missed, with a mean error in a change of 0.92 eV, against a bar of 0.35 and 1.76 for predicting no change", "least_change_taken_as_resolved": "0.95 eV"}, "conduction offset": {"bar": "missed, with a mean error in a change of 0.70 eV, against a bar of 0.35 and 1.42 for predicting no change", "least_change_taken_as_resolved": "0.95 eV"}}}, "known_limit": "Our DFT code often warns that a k-mesh, which is shifted off Γ, lacks the crystal's symmetry. For 107 bulk crystals with that warning, the HSE06 gaps were within 0.1 eV of VASP's. Its effect on the slabs is untested.", "warnings": ["Under this face, AlInN₂'s ordered cell has planes with unlike shares of In and Al, where a random alloy's are alike. So its bare levels and the values belong to this ordering and ending, and needn't be the alloy's.", "AlInN₂ is a small ordered cell, which stands for a crystal whose mixed atoms are usually disordered. Its gap and band edges may differ from a random one's by a few tenths of an eV.", "Nothing tests how far the two crystals would react in time, or whether this interface could be grown. Other faces, endings or oxygen contents can give very different values."], "caution": "Some of these results are doubtful; see the notes after them.", "substrate": {"formula": "AlInN2", "space_group": "Pmc2_1", "lattice_lengths_A": [3.288, 5.762, 5.368], "face": "(100)", "cells_in_the_ending": 1, "outer_planes_before_relaxing": "Al₂N₂, In₂N₂ at 1.6 Å", "on_the_relaxed_bare_face": "each element's outermost atom lies at a depth of 0.0 Å for N, 0.3 Å for Al and 1.6 Å for In", "hse06_gap_eV": 2.51, "r2scan_rvv10_gap_without_spin_orbit_coupling_eV": 1.75, "spin_orbit_coupling_included": true, "bare_ionisation_energy_eV": 6.79, "bare_electron_affinity_eV": 4.27}, "film": {"formula": "PbS", "space_group": "Fm-3m", "lattice_lengths_A": [5.944, 5.944, 5.944], "face": "(110)", "cells_in_the_ending": 1, "outer_planes_before_relaxing": "PbS, PbS at 2.1 Å", "on_the_relaxed_bare_face": "each element's outermost atom lies at a depth of 0.0 Å for S and 0.0 Å for Pb", "note": "The lattice lengths are the unstrained crystal's, and the bare levels the strained film's.", "hse06_gap_eV": 0.3, "r2scan_rvv10_gap_without_spin_orbit_coupling_eV": 0.59, "spin_orbit_coupling_included": true, "bare_ionisation_energy_eV": 4.41, "bare_electron_affinity_eV": 4.11}, "fit": "4 cells of PbS(110) on 3 of AlInN₂(100), with [001] along [010], in 92.8 Å² and 232 atoms; the film is strained by −3.1% and −4.2% in the plane and +3.7% along its normal", "values": {"valence_offset_eV": 1.46, "conduction_offset_eV": -0.75, "work_of_separation_J_per_m2": 1.1, "shortest_distance_across_A": 2.26, "interface_dipole_eV": -0.92, "alignment": "straddling (type I), with the lower conduction edge in PbS and the higher valence edge in PbS"}, "standard_errors": {}, "definitions": {"valence_offset_eV": "The film's valence edge less the substrate's.", "conduction_offset_eV": "The film's conduction edge less the substrate's.", "work_of_separation_J_per_m2": "The energy to part the interface into two relaxed slabs, with the film still strained.", "shortest_distance_across_A": "The shortest distance between an atom of the substrate and one of the film.", "interface_dipole_eV": "How far joining raises the film's levels against the substrate's, from where a common vacuum level puts them."}, "search": ["the learned potential PET-MAD, with D3's dispersion, relaxed 32 placings of 2 pairs of endings, and has a work of separation of 1.13 J/m² for this one", "AlInN₂ ends, before relaxing and in one cell of its face, in Al₂N₂, In₂N₂ at 1.6 Å", "PbS ends, before relaxing and in one cell of its face, in PbS, PbS at 2.1 Å", "AlInN₂'s indices are on its ordered cell's axes, and its (100) is the (11-20) face of its parent wurtzite"], "other_endings": ["in the same DFT with AlInN₂ ending in In₂N₂, Al₂N₂ at 1.6 Å, which ranks 0.08 J/m² behind: valence offset +1.23 eV, conduction offset −0.99 eV, dipole −0.08 eV and work of separation 1.02 J/m², with a bare ionisation energy of 5.72 eV for AlInN₂ and Pb–N nearest across (its joined cell's furthest atom, of S, moved 3.01 Å; less sure, for a rearranged joined cell and a rearranged bare slab)"], "bonding": "shortest distance across 2.26 Å (S–Al, the film's atom first); contacts within 1.17 times their covalent radii and 0.7 Å of both atoms' shortest: S–Al 4.3 per nm² at 2.26–2.40 Å, Pb–N 4.3 per nm² at 2.29–2.45 Å", "structure": {"cell_A": [[0.0, 5.762, 0.0], [-16.105, 0.0, 0.0], [0.0, 0.0, 56.0]], "symbols": "In In N N Al Al N N In In N N Al Al N N In In N N Al Al N N In In N N Al Al N N In In N N Al Al N N In In N N Al Al N N In In N N Al Al N N In In N N Al Al N N In In N N Al Al N N In In N N Al Al N N In In N N Al Al N N In In N N Al Al N N In In N N Al Al N N In In N N Al Al N N In In N N Al Al N N In In N N Al Al N N In In N N Al Al N N In In N N Al Al N N Pb S Pb S Pb S Pb S Pb S Pb S Pb S Pb S Pb S Pb S Pb S Pb S Pb S Pb S Pb S Pb S Pb S Pb S Pb S Pb S Pb S Pb S Pb S Pb S Pb S Pb S Pb S Pb S Pb S Pb S Pb S Pb S Pb S Pb S Pb S Pb S Pb S Pb S Pb S Pb S Pb S Pb S Pb S Pb S", "substrate_atoms": 144, "positions_from_the_learned_potential_A": [[-10.67, 4.85, 6.94], [-7.98, 0.91, 6.94], [-8.61, 4.69, 6.9], [-5.93, 1.07, 6.9], [-8.06, 3.81, 8.46], [-10.75, 1.95, 8.46], [-6.18, 3.65, 8.44], [-8.87, 2.11, 8.44], [-10.75, 4.75, 10.12], [-8.06, 1.01, 10.12], [-8.56, 4.67, 10.13], [-5.88, 1.1, 10.13], [-8.04, 3.81, 11.76], [-10.73, 1.96, 11.76], [-6.16, 3.65, 11.76], [-8.85, 2.11, 11.76], [-10.73, 4.75, 13.4], [-8.05, 1.01, 13.4], [-8.55, 4.67, 13.4], [-5.87, 1.09, 13.4], [-8.04, 3.81, 15.05], [-10.73, 1.96, 15.05], [-6.16, 3.65, 15.05], [-8.85, 2.11, 15.05], [-10.73, 4.75, 16.69], [-8.05, 1.01, 16.69], [-8.55, 4.67, 16.69], [-5.87, 1.09, 16.69], [-8.04, 3.81, 18.33], [-10.73, 1.96, 18.33], [-6.16, 3.65, 18.33], [-8.85, 2.11, 18.33], [-10.73, 4.75, 19.98], [-8.05, 1.01, 19.98], [-8.55, 4.67, 19.98], [-5.87, 1.09, 19.98], [-8.04, 3.79, 21.57], [-10.71, 1.95, 21.6], [-6.15, 3.67, 21.66], [-8.83, 2.09, 21.63], [-10.76, 4.73, 23.33], [-8.07, 0.99, 23.33], [-8.58, 4.69, 23.19], [-5.9, 1.09, 23.27], [-7.96, 3.6, 24.53], [-10.69, 1.96, 24.76], [-6.21, 3.68, 24.97], [-8.89, 2.15, 24.89], [-5.3, 4.85, 6.94], [-2.61, 0.91, 6.94], [-3.24, 4.69, 6.9], [-0.56, 1.07, 6.9], [-2.69, 3.81, 8.46], [-5.38, 1.95, 8.46], [-0.81, 3.65, 8.44], [-3.5, 2.11, 8.44], [-5.38, 4.75, 10.12], [-2.69, 1.01, 10.12], [-3.19, 4.67, 10.13], [-0.51, 1.1, 10.13], [-2.67, 3.81, 11.76], [-5.36, 1.96, 11.76], [-0.8, 3.65, 11.76], [-3.48, 2.11, 11.76], [-5.36, 4.75, 13.4], [-2.68, 1.01, 13.4], [-3.18, 4.67, 13.4], [-0.5, 1.09, 13.4], [-2.67, 3.81, 15.05], [-5.36, 1.96, 15.05], [-0.8, 3.65, 15.05], [-3.48, 2.11, 15.05], [-5.36, 4.75, 16.69], [-2.68, 1.01, 16.69], [-3.18, 4.67, 16.69], [-0.5, 1.09, 16.69], [-2.67, 3.81, 18.33], [-5.36, 1.96, 18.33], [-0.8, 3.65, 18.33], [-3.48, 2.11, 18.33], [-5.36, 4.75, 19.98], [-2.68, 1.01, 19.98], [-3.18, 4.67, 19.98], [-0.5, 1.09, 19.98], [-2.66, 3.8, 21.56], [-5.35, 1.96, 21.62], [-0.78, 3.68, 21.64], [-3.46, 2.1, 21.64], [-5.38, 4.78, 23.32], [-2.7, 1.01, 23.35], [-3.23, 4.72, 23.16], [-0.53, 1.11, 23.24], [-2.62, 3.62, 24.48], [-5.35, 2.02, 24.82], [-0.85, 3.7, 24.85], [-3.56, 2.19, 24.89], [-16.03, 4.85, 6.94], [-13.35, 0.91, 6.94], [-13.98, 4.69, 6.9], [-11.29, 1.07, 6.9], [-13.43, 3.81, 8.46], [-0.01, 1.95, 8.46], [-11.55, 3.65, 8.44], [-14.24, 2.11, 8.44], [-0.01, 4.75, 10.12], [-13.43, 1.01, 10.12], [-13.93, 4.67, 10.13], [-11.25, 1.1, 10.13], [-13.41, 3.81, 11.76], [-16.09, 1.96, 11.76], [-11.53, 3.65, 11.76], [-14.22, 2.11, 11.76], [-16.1, 4.75, 13.4], [-13.42, 1.01, 13.4], [-13.92, 4.67, 13.4], [-11.24, 1.09, 13.4], [-13.41, 3.81, 15.05], [-16.09, 1.96, 15.05], [-11.53, 3.65, 15.05], [-14.22, 2.11, 15.05], [-16.1, 4.75, 16.69], [-13.42, 1.01, 16.69], [-13.92, 4.67, 16.69], [-11.24, 1.09, 16.69], [-13.41, 3.81, 18.33], [-16.09, 1.96, 18.33], [-11.53, 3.65, 18.33], [-14.22, 2.11, 18.33], [-16.1, 4.75, 19.98], [-13.42, 1.01, 19.98], [-13.92, 4.67, 19.98], [-11.24, 1.09, 19.98], [-13.4, 3.79, 21.6], [-16.09, 1.97, 21.61], [-11.51, 3.65, 21.64], [-14.21, 2.08, 21.65], [-16.07, 4.81, 23.29], [-13.42, 0.98, 23.32], [-13.91, 4.65, 23.23], [-11.25, 1.05, 23.22], [-13.42, 3.76, 24.81], [-0.03, 2.02, 24.81], [-11.56, 3.61, 24.97], [-14.26, 2.08, 24.94], [-13.65, 4.06, 49.1], [-13.65, 1.19, 49.01], [-15.66, 1.19, 47.11], [-15.66, 4.07, 47.21], [-13.65, 4.07, 44.71], [-13.65, 1.19, 44.68], [-15.66, 1.19, 42.63], [-15.66, 4.07, 42.63], [-13.65, 4.07, 40.45], [-13.65, 1.19, 40.45], [-15.66, 1.19, 38.27], [-15.66, 4.07, 38.27], [-13.65, 4.07, 36.09], [-13.65, 1.19, 36.09], [-15.66, 1.19, 33.91], [-15.66, 4.07, 33.91], [-13.65, 4.06, 31.72], [-13.66, 1.17, 31.76], [-15.78, 1.23, 29.8], [-15.65, 3.99, 29.88], [-13.88, 1.48, 27.09], [-14.16, 4.6, 26.77], [-1.57, 4.06, 49.1], [-1.57, 1.19, 49.01], [-3.58, 1.19, 47.11], [-3.58, 4.07, 47.21], [-1.57, 4.07, 44.71], [-1.57, 1.19, 44.68], [-3.58, 1.19, 42.63], [-3.58, 4.07, 42.63], [-1.57, 4.07, 40.45], [-1.57, 1.19, 40.45], [-3.58, 1.19, 38.27], [-3.58, 4.07, 38.27], [-1.57, 4.07, 36.09], [-1.57, 1.19, 36.09], [-3.58, 1.19, 33.91], [-3.58, 4.07, 33.91], [-1.65, 4.07, 31.67], [-1.68, 1.19, 31.69], [-3.62, 1.25, 29.12], [-3.52, 4.09, 29.53], [-0.76, 4.28, 27.14], [-0.78, 1.3, 26.89], [-5.6, 4.06, 49.1], [-5.59, 1.19, 49.01], [-7.61, 1.19, 47.11], [-7.61, 4.07, 47.21], [-5.6, 4.07, 44.71], [-5.6, 1.19, 44.68], [-7.61, 1.19, 42.63], [-7.61, 4.07, 42.63], [-5.6, 4.07, 40.45], [-5.6, 1.19, 40.45], [-7.61, 1.19, 38.27], [-7.61, 4.07, 38.27], [-5.6, 4.07, 36.09], [-5.6, 1.19, 36.09], [-7.61, 1.19, 33.91], [-7.61, 4.07, 33.91], [-5.6, 4.1, 31.39], [-5.7, 1.22, 31.02], [-7.73, 1.24, 29.12], [-7.58, 4.1, 29.3], [-5.57, 4.13, 27.23], [-5.79, 1.15, 27.04], [-9.62, 4.06, 49.1], [-9.62, 1.19, 49.01], [-11.63, 1.19, 47.11], [-11.64, 4.07, 47.21], [-9.62, 4.07, 44.71], [-9.62, 1.19, 44.68], [-11.64, 1.19, 42.63], [-11.64, 4.07, 42.63], [-9.62, 4.07, 40.45], [-9.62, 1.19, 40.45], [-11.64, 1.19, 38.27], [-11.64, 4.07, 38.27], [-9.62, 4.07, 36.09], [-9.62, 1.19, 36.09], [-11.64, 1.19, 33.91], [-11.64, 4.07, 33.91], [-9.57, 4.06, 31.59], [-9.61, 1.18, 31.72], [-11.63, 1.17, 29.78], [-11.62, 4.01, 29.63], [-10.43, 4.12, 26.98], [-11.12, 0.98, 26.8]], "relaxed_positions_A": [[-10.67, 4.85, 6.94], [-7.98, 0.91, 6.94], [-8.61, 4.69, 6.9], [-5.93, 1.07, 6.9], [-8.06, 3.81, 8.46], [-10.75, 1.95, 8.46], [-6.18, 3.65, 8.44], [-8.87, 2.11, 8.44], [-10.75, 4.75, 10.12], [-8.06, 1.01, 10.12], [-8.56, 4.67, 10.13], [-5.88, 1.1, 10.13], [-8.04, 3.81, 11.76], [-10.73, 1.96, 11.76], [-6.16, 3.65, 11.76], [-8.85, 2.11, 11.76], [-10.73, 4.75, 13.4], [-8.05, 1.01, 13.4], [-8.55, 4.67, 13.4], [-5.87, 1.09, 13.4], [-8.04, 3.81, 15.05], [-10.73, 1.96, 15.05], [-6.16, 3.65, 15.05], [-8.85, 2.11, 15.05], [-10.73, 4.75, 16.69], [-8.05, 1.01, 16.69], [-8.55, 4.67, 16.69], [-5.87, 1.09, 16.69], [-8.04, 3.81, 18.33], [-10.73, 1.96, 18.33], [-6.16, 3.65, 18.33], [-8.85, 2.11, 18.33], [-10.73, 4.75, 19.98], [-8.05, 1.01, 19.98], [-8.55, 4.67, 19.98], [-5.87, 1.09, 19.98], [-8.04, 3.79, 21.58], [-10.72, 1.95, 21.61], [-6.16, 3.67, 21.65], [-8.83, 2.09, 21.63], [-10.77, 4.73, 23.35], [-8.07, 0.99, 23.33], [-8.59, 4.69, 23.2], [-5.9, 1.1, 23.27], [-7.97, 3.61, 24.56], [-10.7, 1.97, 24.77], [-6.22, 3.69, 24.98], [-8.9, 2.15, 24.89], [-5.3, 4.85, 6.94], [-2.61, 0.91, 6.94], [-3.24, 4.69, 6.9], [-0.56, 1.07, 6.9], [-2.69, 3.81, 8.46], [-5.38, 1.95, 8.46], [-0.81, 3.65, 8.44], [-3.5, 2.11, 8.44], [-5.38, 4.75, 10.12], [-2.69, 1.01, 10.12], [-3.19, 4.67, 10.13], [-0.51, 1.1, 10.13], [-2.67, 3.81, 11.76], [-5.36, 1.96, 11.76], [-0.8, 3.65, 11.76], [-3.48, 2.11, 11.76], [-5.36, 4.75, 13.4], [-2.68, 1.01, 13.4], [-3.18, 4.67, 13.4], [-0.5, 1.09, 13.4], [-2.67, 3.81, 15.05], [-5.36, 1.96, 15.05], [-0.8, 3.65, 15.05], [-3.48, 2.11, 15.05], [-5.36, 4.75, 16.69], [-2.68, 1.01, 16.69], [-3.18, 4.67, 16.69], [-0.5, 1.09, 16.69], [-2.67, 3.81, 18.33], [-5.36, 1.96, 18.33], [-0.8, 3.65, 18.33], [-3.48, 2.11, 18.33], [-5.36, 4.75, 19.98], [-2.68, 1.01, 19.98], [-3.18, 4.67, 19.98], [-0.5, 1.09, 19.98], [-2.67, 3.8, 21.57], [-5.35, 1.96, 21.63], [-0.79, 3.68, 21.64], [-3.47, 2.1, 21.63], [-5.39, 4.77, 23.34], [-2.71, 1.01, 23.35], [-3.23, 4.72, 23.16], [-0.53, 1.11, 23.24], [-2.63, 3.63, 24.5], [-5.37, 2.02, 24.85], [-0.86, 3.7, 24.85], [-3.57, 2.19, 24.89], [-16.03, 4.85, 6.94], [-13.35, 0.91, 6.94], [-13.98, 4.69, 6.9], [-11.29, 1.07, 6.9], [-13.43, 3.81, 8.46], [-0.01, 1.95, 8.46], [-11.55, 3.65, 8.44], [-14.24, 2.11, 8.44], [-0.01, 4.75, 10.12], [-13.43, 1.01, 10.12], [-13.93, 4.67, 10.13], [-11.25, 1.1, 10.13], [-13.41, 3.81, 11.76], [-16.09, 1.96, 11.76], [-11.53, 3.65, 11.76], [-14.22, 2.11, 11.76], [-16.1, 4.75, 13.4], [-13.42, 1.01, 13.4], [-13.92, 4.67, 13.4], [-11.24, 1.09, 13.4], [-13.41, 3.81, 15.05], [-16.09, 1.96, 15.05], [-11.53, 3.65, 15.05], [-14.22, 2.11, 15.05], [-16.1, 4.75, 16.69], [-13.42, 1.01, 16.69], [-13.92, 4.67, 16.69], [-11.24, 1.09, 16.69], [-13.41, 3.81, 18.33], [-16.09, 1.96, 18.33], [-11.53, 3.65, 18.33], [-14.22, 2.11, 18.33], [-16.1, 4.75, 19.98], [-13.42, 1.01, 19.98], [-13.92, 4.67, 19.98], [-11.24, 1.09, 19.98], [-13.4, 3.79, 21.61], [-16.09, 1.97, 21.62], [-11.52, 3.65, 21.64], [-14.21, 2.09, 21.65], [-16.07, 4.81, 23.31], [-13.42, 1.0, 23.34], [-13.91, 4.66, 23.23], [-11.26, 1.06, 23.21], [-13.42, 3.77, 24.83], [-0.04, 2.03, 24.82], [-11.57, 3.61, 24.98], [-14.28, 2.1, 24.94], [-13.65, 4.0, 49.09], [-13.65, 1.13, 49.0], [-15.66, 1.13, 47.1], [-15.66, 4.01, 47.2], [-13.65, 4.0, 44.7], [-13.65, 1.12, 44.67], [-15.66, 1.12, 42.62], [-15.66, 4.01, 42.62], [-13.65, 4.01, 40.44], [-13.65, 1.12, 40.44], [-15.66, 1.12, 38.26], [-15.66, 4.01, 38.26], [-13.65, 4.01, 36.08], [-13.65, 1.12, 36.08], [-15.66, 1.12, 33.91], [-15.66, 4.01, 33.91], [-13.65, 3.99, 31.73], [-13.67, 1.1, 31.77], [-15.78, 1.14, 29.82], [-15.64, 3.89, 29.87], [-13.89, 1.54, 27.13], [-14.18, 4.63, 26.78], [-1.57, 4.0, 49.09], [-1.57, 1.13, 49.0], [-3.58, 1.13, 47.1], [-3.58, 4.01, 47.2], [-1.57, 4.0, 44.7], [-1.57, 1.12, 44.67], [-3.58, 1.12, 42.62], [-3.58, 4.01, 42.62], [-1.57, 4.01, 40.44], [-1.57, 1.12, 40.44], [-3.58, 1.12, 38.26], [-3.58, 4.01, 38.26], [-1.57, 4.01, 36.08], [-1.57, 1.12, 36.08], [-3.58, 1.12, 33.91], [-3.58, 4.01, 33.91], [-1.64, 4.01, 31.7], [-1.69, 1.13, 31.7], [-3.58, 1.24, 29.15], [-3.5, 4.05, 29.55], [-0.78, 4.27, 27.19], [-0.81, 1.31, 26.89], [-5.6, 4.0, 49.09], [-5.59, 1.13, 49.0], [-7.61, 1.13, 47.1], [-7.61, 4.01, 47.2], [-5.6, 4.0, 44.7], [-5.59, 1.12, 44.67], [-7.61, 1.12, 42.62], [-7.61, 4.01, 42.62], [-5.6, 4.01, 40.44], [-5.6, 1.12, 40.44], [-7.61, 1.12, 38.26], [-7.61, 4.01, 38.26], [-5.6, 4.01, 36.08], [-5.6, 1.12, 36.08], [-7.61, 1.12, 33.91], [-7.61, 4.01, 33.91], [-5.59, 4.07, 31.41], [-5.69, 1.19, 31.03], [-7.75, 1.22, 29.17], [-7.58, 4.07, 29.29], [-5.55, 4.11, 27.3], [-5.79, 1.13, 27.04], [-9.62, 4.0, 49.09], [-9.62, 1.13, 49.0], [-11.63, 1.13, 47.1], [-11.63, 4.01, 47.2], [-9.62, 4.0, 44.7], [-9.62, 1.12, 44.67], [-11.64, 1.12, 42.62], [-11.64, 4.01, 42.62], [-9.62, 4.01, 40.44], [-9.62, 1.12, 40.44], [-11.64, 1.12, 38.26], [-11.64, 4.01, 38.26], [-9.62, 4.01, 36.08], [-9.62, 1.12, 36.08], [-11.64, 1.12, 33.91], [-11.64, 4.01, 33.91], [-9.57, 4.02, 31.64], [-9.6, 1.13, 31.69], [-11.64, 1.12, 29.79], [-11.61, 3.94, 29.57], [-10.4, 4.1, 27.02], [-11.15, 0.98, 26.79]], "largest_force_eV_per_A": 0.051}, "notes_on_the_results": {"warnings": ["Spin–orbit coupling may close or invert PbS's gap, so its edges may be out by a few tenths of an eV.", "The joined cell has rearranged, moving an atom of Pb in PbS by 2.5 Å, and another search could end elsewhere.", "Alone, the slab of PbS has rearranged, moving an atom of S by 4.0 Å. Its bare levels are that slab's, and the work is measured against it.", "The comparison with measurements had no search of the whole zone, and took every spin–orbit shift from r²SCAN, so it doesn't test how the edges of PbS are found here."]}, "run_times": ["structure search with the learned potential PET-MAD and D3 (232 atoms): 943 s on 16 vCPUs (AMD EPYC).", "r²SCAN+rVV10 potentials and edges of a bulk crystal in our DFT code, 2 runs (2 to 8 atoms): 5 s each on 16 vCPUs (AMD EPYC).", "HSE06 band edges of a bulk crystal in our DFT code, 2 runs (2 to 8 atoms): 8 to 9 s each on 16 vCPUs (AMD EPYC).", "r²SCAN+rVV10 relaxation of a slab in our DFT code, 5 runs (88 to 232 atoms): 112 to 1,788 s each on 16 vCPUs (AMD EPYC, Intel Xeon).", "r²SCAN+rVV10 single point of a slab in our DFT code, 5 runs (88 to 232 atoms): 45 to 398 s each on 16 vCPUs (AMD EPYC, Intel Xeon).", "HSE06 band edges of AlInN₂, at listed points and over the zone, in our DFT code (8 atoms): 13 s on 16 vCPUs (Intel Xeon).", "HSE06 band edges of PbS, at listed points and over the zone, in our DFT code (2 atoms): 9 s on 16 vCPUs (AMD EPYC).", "HSE06 band edges of PbS over the zone, without and with spin–orbit coupling, each started from r²SCAN, in our DFT code (2 atoms): 54 s on 16 vCPUs (Intel Xeon)."]}